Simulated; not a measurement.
{"formula": "Ba3SrMg8", "space_group": "P3m1", "property": "Bader charges", "method": {"name": "r²SCAN, with Bader's analysis of the density", "program": "our DFT code", "known_error": "In our tests on over 100 crystals, our DFT code's and VASP's mean charges of an element differed by 0.01 e in the median, and by about 0.3 e at most, in perchlorates, where our DFT code's match a calculation with all the electrons."}, "notes": ["Sites are numbered by element in the order of the structure's list, and are given only where an element's atoms differ by 0.05 e or more.", "A Bader charge is not an oxidation state: in a salt it's usually smaller, and in an alloy it also counts how the atoms share the space.", "Our own script averages the atoms' charges, and gives any maximum of the density on a bond between two like atoms of a non-metal or metalloid to those atoms.", "Electrons between the atoms, as in an electride, count as an atom's unless the density has a maximum there."], "caution": "The crystal's structure or ground state is in some doubt; see the notes after the results.", "values": {"mean_charges_e": {"Ba": 0.92, "Sr": 1.18, "Mg": -0.49}, "charges_of_unlike_sites_e": {"Mg1": -0.42, "Mg2": -0.63, "Mg3": -0.47, "Mg4": -0.49}, "mean_basin_volumes_Å3": {"Ba": 34.1, "Sr": 25.5, "Mg": 34.0}}, "structure": {"cell": {"a": 6.619, "c": 10.536}, "sites": [["Ba", "1a", 0, 0, 0], ["Ba", "1a", 0, 0, 0.3883], ["Ba", "1b", "1/3", "2/3", 0.5016], ["Sr", "1b", "1/3", "2/3", 0.8853], ["Mg", "1c", "2/3", "1/3", 0.4423], ["Mg", "1c", "2/3", "1/3", 0.9438], ["Mg", "3d", 0.5044, 0.4956, 0.1909], ["Mg", "3d", 0.8279, 0.1721, 0.6955]], "relaxed_in": "r²SCAN", "starting_structure": "a guess, made by putting other elements into another crystal's structure, and relaxing or resizing it with learned potentials"}, "ground_state": {"method": "r²SCAN", "program": "our DFT code", "energy_above_hull_meV_per_atom": 3, "magnetic_order": "none"}, "notes_on_the_results": {"notes": ["The remaining notes are on the crystal's structure and ground state.", "Learned potentials relaxed some other structures of this formula and put them higher, and DFT didn't calculate them, so one may still be lower."]}, "run_times": {"this_property": ["Our DFT code, r²SCAN single point with Bader charges (12 atoms, 288 k-points): 17 s on 16 vCPUs (AMD EPYC)."]}}